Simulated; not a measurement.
{"formula": "FrHfCl14", "space_group": "P1", "property": "magnetic ground state among collinear orders", "method": {"name": "r²SCAN+rVV10", "program": "dft", "known_error": "On oxides and halides that come out as metals without a U in our tests, it told rightly whether a magnet has a net moment or is an antiferromagnet in 25 of 44, and gave moments to 32 of 38 that have no magnetic order."}, "notes": ["The moments are spins alone, and a site's is that within a sphere whose radius is about 0.4 of its atom's shortest bond.", "A label such as Cl4 counts that element's sites, in the structure's order.", "The values with spin–orbit coupling rest on a further run, with no atom moved and the spins started along c. All the others leave it out.", "Nearly all the compounds of Fr from which the hull is built are copies of like elements' compounds, so a missing competing phase is likelier than usual.", "Without a U, r²SCAN+rVV10 can turn an insulating oxide or halide with moments into a metal.", "r²SCAN+rVV10 can give a metal moments that are too large, or that the real one lacks, and can choose the wrong order."], "caution": "Some of these results are doubtful; see the notes after them.", "values": {"magnetic_order": "ferromagnetic", "kind_of_order_is_decided_in_this_method": true, "net_moment_μB_per_formula_unit": 1.0, "magnetisation_T": 0.024, "site_moments_μB": {"Cl4": 0.03, "Cl13": 0.05, "Cl8": 0.03, "Cl9": 0.04, "Cl5": 0.04, "Cl1": 0.09, "Cl3": 0.08, "Cl12": 0.11, "Cl11": 0.04, "Cl7": 0.13, "Cl14": 0.03}, "spin_polarisation_at_fermi_level_percent": -78, "whole_band_gap_of_the_insulating_spin_eV": 2.99, "with_spin_orbit": {"net_spin_moment_μB_per_formula_unit": 0.99}, "without_it_on_the_same_k_points": {"net_spin_moment_μB_per_formula_unit": 1.0}, "list_of_orders": [{"order": "parallel spins", "energy_meV_per_magnetic_atom": 0}, {"order": "no moments", "energy_meV_per_magnetic_atom": 7.0}]}, "structure": {"cell": {"a": 9.145, "b": 8.503, "c": 8.325, "alpha": 96.69, "beta": 116.22, "gamma": 115.98}, "sites": [["Fr", "1a", 0, 0, 0], ["Hf", "1a", 0.3733, 0.7709, 1.0082], ["Cl", "1a", 0.0921, 0.5026, 0.3103], ["Cl", "1a", 0.2535, 0.4447, 0.9785], ["Cl", "1a", 0.2359, 1.197, 0.7015], ["Cl", "1a", 0.2625, 0.8053, 0.2294], ["Cl", "1a", 0.5393, 0.3564, 0.3654], ["Cl", "1a", 0.4966, 0.759, 0.808], ["Cl", "1a", 0.5013, 0.1106, 0.066], ["Cl", "1a", 0.5323, 0.52, 0.5547], ["Cl", "1a", 0.7536, 0.2653, 0.8271], ["Cl", "1a", 0.6909, 0.8711, 0.3033], ["Cl", "1a", 0.7323, 1.1072, 0.6069], ["Cl", "1a", 0.9516, 0.2683, 0.3531], ["Cl", "1a", 1.0648, 0.6893, 0.7402], ["Cl", "1a", 1.2382, 1.0249, 0.516]], "relaxed_in": "r²SCAN+rVV10", "starting_structure": "a guess, made by putting other elements into another crystal's structure, with its cell estimated from like compounds, by learned potentials and a fit to DFT's volumes"}, "ground_state": {"method": "r²SCAN+rVV10", "program": "dft", "energy_above_hull_meV_per_atom": 81}, "notes_on_the_results": {"notes": ["By their coarse meshes of k-points, the list's energies can be several meV off.", "The polarisation is averaged over about 0.1 eV, and is negative since it favours the minority spin.", "The crystal's relaxation moved far from the starting structure.", "The crystal's strongest bonds, judged by their lengths, formed layers before its relaxation, and now form a three-dimensional network.", "This is the lowest state found from seven collinear starts. The list's distances and energies, per magnetic atom, are from rougher runs with fewer k-points, on the structure relaxed from parallel spins. With the full k-points, and relaxed only where that promised a gain, the best other state lies 6.8 meV per magnetic atom higher. The atoms that count as magnetic here are 2/7 of the Cl.", "The ground state's Fermi level lies about 0.2 eV below a gap of about 2.7 eV, with 1 hole between them for every 16 atoms. It is a half-metal, with its gap in the majority spin. The polarisation's average reaches an edge of that gap, so the polarisation isn't a half-metal's 100% in the other spin, and the crystal may only be near one."]}}